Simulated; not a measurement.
{"material": "Fm-3m Tl₂PtCl₆(100) on P6₃/mmc LiO(10-12)", "family": "junctions of semiconductors and insulators", "design": {"substrate": "LiO", "film": "Tl2PtCl6", "fit": 1}, "method": "One abrupt interface between two stoichiometric slabs in vacuum, at 0 K, with the film strained to the substrate. Indices are on the axes of each space group's standard setting. Each crystal was relaxed beforehand in r²SCAN+rVV10 in VASP. The learned potential PET-MAD ranked its faces and endings, and with D3 chose the arrangement, and but for magnetic metals and some other magnets set the film's thinning and inner displacements and each slab's far face, which DFT holds as they are. r²SCAN+rVV10 in our DFT code (PAW, 480 eV, dipole correction) relaxed up to 6 Å on each side of the interface, and the same atoms of each slab alone, for up to three pairs of endings. The values are those of the pair with the highest work of separation less the cost of its two cuts, which is the potential's less what the bare slabs gain in DFT. Band edges are those of the unstrained bulk crystals in HSE06, plus any spin–orbit shift from r²SCAN in VASP, lined up by the atoms' potentials in each slab's middle, and followed to the interface along any field there.", "check_against_measurements": {"summary": "The valence offsets were compared with published measurements on 103 pairs, whatever face was measured, and the conduction offsets on 40, many of them derived from measured gaps. They were 0.91 and 0.93 eV off (root mean square). Half of the valence offsets were within 0.38 eV, but 19 missed by over 1 eV, and the worst by 3.9 eV. Sorted afterwards, those with a face that is said to be made neutral by a partly filled plane, or with a warning of a field, did no better than predicting no change, and those with a gap of over 6 eV were about 1.2 eV off. The work and the dipole are unchecked. About a fifth of the library was added after this comparison: most of its magnets, ordered alloys and semimetals, every crystal of over 24 atoms, and those with Pr, Nd or a noble gas.", "properties": {"valence offset": {"bar": "missed, with a mean error in a change of 0.92 eV, against a bar of 0.35 and 1.76 for predicting no change", "least_change_taken_as_resolved": "0.95 eV"}, "conduction offset": {"bar": "missed, with a mean error in a change of 0.70 eV, against a bar of 0.35 and 1.42 for predicting no change", "least_change_taken_as_resolved": "0.95 eV"}}}, "known_limit": "Our DFT code often warns that a k-mesh, which is shifted off Γ, lacks the crystal's symmetry. For 107 bulk crystals with that warning, the HSE06 gaps were within 0.1 eV of VASP's. Its effect on the slabs is untested.", "warnings": ["Nothing tests how far the two crystals would react in time, or whether this interface could be grown. Other faces, endings or oxygen contents can give very different values."], "caution": "Some of these results are doubtful; see the notes after them.", "substrate": {"formula": "LiO", "space_group": "P6_3/mmc", "lattice_lengths_A": [3.1, 3.1, 7.562], "face": "(10-12)", "cells_in_the_ending": 1, "outer_planes_before_relaxing": "LiO, Li at 0.4 Å, O at 1.2 Å, O at 1.7 Å (the cut goes through a plane of Li₂O₂, and leaves it partly filled, with LiO)", "on_the_relaxed_bare_face": "each element's outermost atom lies at a depth of 0.0 Å for Li and 0.2 Å for O", "hse06_gap_eV": 4.36, "r2scan_rvv10_gap_without_spin_orbit_coupling_eV": 2.72, "spin_orbit_coupling_included": false, "bare_ionisation_energy_eV": 4.94, "bare_electron_affinity_eV": 0.58}, "film": {"formula": "Tl2PtCl6", "space_group": "Fm-3m", "lattice_lengths_A": [9.698, 9.698, 9.698], "face": "(100)", "cells_in_the_ending": 1, "outer_planes_before_relaxing": "TlCl, PtCl₄ at 2.4 Å (the cut goes through a plane of Tl₂Cl₂, and leaves it partly filled, with TlCl)", "on_the_relaxed_bare_face": "each element's outermost atom lies at a depth of 0.0 Å for Cl, 0.3 Å for Tl and 2.3 Å for Pt", "note": "The lattice lengths are the unstrained crystal's, and the bare levels the strained film's.", "hse06_gap_eV": 2.56, "r2scan_rvv10_gap_without_spin_orbit_coupling_eV": 1.67, "spin_orbit_coupling_included": true, "bare_ionisation_energy_eV": 6.86, "bare_electron_affinity_eV": 4.3}, "fit": "2 cells of Tl₂PtCl₆(100) on 3 of LiO(10-12), with [010] along [10-1-1], in 86.3 Å² and 264 atoms; the film is strained by −4.1% and −4.4% in the plane and +4.3% along its normal", "values": {"valence_offset_eV": -1.27, "conduction_offset_eV": -3.07, "work_of_separation_J_per_m2": 0.55, "shortest_distance_across_A": 2.28, "interface_dipole_eV": 0.66, "alignment": "staggered (type II), with the lower conduction edge in Tl₂PtCl₆ and the higher valence edge in LiO"}, "standard_errors": {}, "definitions": {"valence_offset_eV": "The film's valence edge less the substrate's.", "conduction_offset_eV": "The film's conduction edge less the substrate's.", "work_of_separation_J_per_m2": "The energy to part the interface into two relaxed slabs, with the film still strained.", "shortest_distance_across_A": "The shortest distance between an atom of the substrate and one of the film.", "interface_dipole_eV": "How far joining raises the film's levels against the substrate's, from where a common vacuum level puts them."}, "search": ["the learned potential PET-MAD, with D3's dispersion, relaxed 32 placings of 2 pairs of endings, and has a work of separation of 0.77 J/m² for this one", "LiO ends, before relaxing and in one cell of its face, in LiO, Li at 0.4 Å, O at 1.2 Å, O at 1.7 Å (the cut goes through a plane of Li₂O₂, and leaves it partly filled, with LiO)", "Tl₂PtCl₆ ends, before relaxing and in one cell of its face, in TlCl, PtCl₄ at 2.4 Å (the cut goes through a plane of Tl₂Cl₂, and leaves it partly filled, with TlCl)"], "other_endings": [], "bonding": "shortest distance across 2.28 Å (Cl–Li, the film's atom first); contacts within 1.17 times their covalent radii and 0.7 Å of both atoms' shortest: Cl–Li 8.1 per nm² at 2.28–2.68 Å, Tl–Li 3.5 per nm² at 2.95–3.10 Å", "structure": {"cell_A": [[0.0, 9.275, 0.0], [-9.301, 0.0, 0.0], [0.0, 0.0, 53.76]], "symbols": "Li O Li O O Li O Li Li O Li O O Li O Li Li O Li O O Li O Li Li O Li O O Li O Li Li O Li O O Li O Li Li O Li O O Li O Li Li O Li O O Li O Li Li O Li O O Li O Li Li O Li O O Li O Li Li O Li O O Li O Li Li O Li O O Li O Li Li O Li O O Li O Li Li O Li O O Li O Li Li O Li O O Li O Li Li O Li O O Li O Li Li O Li O O Li O Li Li O Li O O Li O Li Li O Li O O Li O Li Li O Li O O Li O Li Li O Li O O Li O Li Li O Li O O Li O Li Li O Li O O Li O Li Li O Li O O Li O Li Li O Li O O Li O Li Tl Cl Pt Cl Cl Cl Cl Cl Tl Tl Cl Pt Cl Cl Cl Cl Cl Tl Tl Cl Pt Cl Cl Cl Cl Cl Tl Tl Cl Pt Cl Cl Cl Cl Cl Tl Tl Cl Pt Cl Cl Cl Cl Cl Tl Tl Cl Pt Cl Cl Cl Cl Cl Tl Tl Cl Pt Cl Cl Cl Cl Cl Tl Tl Cl Pt Cl Cl Cl Cl Cl Tl", "substrate_atoms": 192, "positions_from_the_learned_potential_A": [[-3.16, 2.4, 7.66], [-4.65, 4.57, 7.45], [-3.1, 5.44, 7.67], [-4.7, 3.33, 8.32], [-3.09, 1.09, 9.0], [-4.65, 4.98, 9.37], [-6.2, 6.21, 9.54], [-4.66, 7.78, 9.74], [-3.09, 2.96, 9.86], [-3.11, 9.04, 9.71], [-4.64, 0.96, 9.96], [-6.2, 4.99, 10.48], [-4.65, 2.65, 11.11], [-3.1, 6.64, 11.49], [-4.65, 7.77, 11.77], [-3.1, 9.22, 11.81], [-4.66, 4.57, 11.91], [-4.65, 1.37, 11.94], [-6.2, 2.49, 12.27], [-4.65, 6.54, 12.67], [-3.1, 4.19, 13.23], [-4.65, 8.2, 13.68], [-6.2, 0.07, 13.96], [-4.65, 1.5, 14.04], [-3.1, 6.14, 14.04], [-3.1, 2.93, 14.13], [-4.65, 4.08, 14.41], [-6.2, 8.09, 14.85], [-4.65, 5.74, 15.42], [-3.1, 0.48, 15.87], [-4.65, 1.62, 16.15], [-3.1, 3.06, 16.23], [-4.65, 7.69, 16.23], [-4.65, 4.49, 16.31], [-6.2, 5.63, 16.6], [-4.65, 0.37, 17.04], [-3.1, 7.3, 17.61], [-4.65, 2.03, 18.06], [-6.2, 3.18, 18.34], [-4.65, 4.61, 18.42], [-3.1, 9.25, 18.42], [-3.1, 6.04, 18.5], [-4.65, 7.19, 18.79], [-6.2, 1.92, 19.23], [-4.65, 8.85, 19.8], [-3.09, 3.58, 20.26], [-4.65, 4.74, 20.51], [-3.09, 6.18, 20.58], [-4.64, 1.54, 20.69], [-4.65, 7.6, 20.65], [-6.21, 8.76, 20.97], [-4.64, 3.51, 21.39], [-3.1, 1.11, 22.01], [-4.63, 5.22, 22.35], [-6.2, 6.37, 22.68], [-4.64, 7.71, 22.67], [-3.1, 3.02, 22.9], [-3.1, 9.1, 22.82], [-4.61, 0.96, 23.33], [-6.2, 5.09, 23.46], [-4.69, 2.74, 24.12], [-4.61, 4.56, 24.54], [-4.66, 1.62, 25.11], [-6.18, 2.59, 25.56], [-0.06, 2.4, 7.66], [-1.55, 4.57, 7.45], [-9.3, 5.44, 7.67], [-1.6, 3.33, 8.32], [-9.29, 1.09, 9.0], [-1.55, 4.98, 9.37], [-3.1, 6.21, 9.54], [-1.56, 7.78, 9.74], [-9.3, 2.96, 9.86], [-0.0, 9.04, 9.71], [-1.54, 0.96, 9.96], [-3.1, 4.99, 10.48], [-1.54, 2.65, 11.11], [-0.0, 6.64, 11.49], [-1.55, 7.77, 11.77], [-0.0, 9.22, 11.81], [-1.55, 4.57, 11.91], [-1.55, 1.37, 11.94], [-3.1, 2.49, 12.27], [-1.55, 6.54, 12.67], [-0.0, 4.19, 13.23], [-1.55, 8.2, 13.68], [-3.1, 0.07, 13.96], [-1.55, 1.5, 14.04], [-0.0, 6.14, 14.04], [-0.0, 2.93, 14.13], [-1.55, 4.08, 14.41], [-3.1, 8.09, 14.85], [-1.55, 5.74, 15.42], [-0.0, 0.48, 15.87], [-1.55, 1.62, 16.15], [-0.0, 3.06, 16.23], [-1.55, 7.69, 16.23], [-1.55, 4.49, 16.31], [-3.1, 5.63, 16.6], [-1.55, 0.37, 17.04], [-0.0, 7.3, 17.61], [-1.55, 2.03, 18.06], [-3.1, 3.18, 18.34], [-1.55, 4.61, 18.42], [-0.0, 9.25, 18.42], [-0.0, 6.04, 18.5], [-1.55, 7.19, 18.79], [-3.1, 1.92, 19.23], [-1.55, 8.85, 19.8], [-0.01, 3.59, 20.26], [-1.55, 4.76, 20.5], [-0.02, 6.18, 20.59], [-1.55, 1.55, 20.73], [-1.55, 7.6, 20.65], [-3.09, 8.76, 20.96], [-1.55, 3.54, 21.39], [-9.3, 1.14, 22.0], [-1.55, 5.21, 22.38], [-3.1, 6.38, 22.73], [-1.54, 7.73, 22.71], [-9.3, 3.05, 22.9], [-0.01, 9.14, 22.82], [-1.58, 0.95, 23.46], [-3.08, 5.13, 23.59], [-1.56, 2.87, 24.06], [-1.53, 4.62, 24.63], [-1.65, 1.86, 25.12], [-3.16, 1.94, 26.18], [-6.26, 2.4, 7.66], [-7.75, 4.57, 7.45], [-6.2, 5.44, 7.67], [-7.8, 3.33, 8.32], [-6.19, 1.09, 9.0], [-7.75, 4.98, 9.37], [-9.3, 6.21, 9.54], [-7.76, 7.78, 9.74], [-6.19, 2.96, 9.86], [-6.21, 9.04, 9.71], [-7.74, 0.96, 9.96], [-0.0, 4.99, 10.48], [-7.75, 2.65, 11.11], [-6.2, 6.64, 11.49], [-7.75, 7.77, 11.77], [-6.2, 9.22, 11.81], [-7.76, 4.57, 11.91], [-7.75, 1.37, 11.94], [-9.3, 2.49, 12.27], [-7.75, 6.54, 12.67], [-6.2, 4.19, 13.23], [-7.75, 8.2, 13.68], [-9.3, 0.07, 13.96], [-7.75, 1.5, 14.04], [-6.2, 6.14, 14.04], [-6.2, 2.93, 14.13], [-7.75, 4.08, 14.41], [-9.3, 8.09, 14.85], [-7.75, 5.74, 15.42], [-6.2, 0.48, 15.87], [-7.75, 1.62, 16.15], [-6.2, 3.06, 16.23], [-7.75, 7.69, 16.23], [-7.75, 4.49, 16.31], [-9.3, 5.63, 16.6], [-7.75, 0.37, 17.04], [-6.2, 7.3, 17.61], [-7.75, 2.03, 18.06], [-9.3, 3.18, 18.34], [-7.75, 4.61, 18.42], [-6.2, 9.25, 18.42], [-6.2, 6.04, 18.5], [-7.75, 7.19, 18.79], [-9.3, 1.92, 19.23], [-7.75, 8.85, 19.8], [-6.2, 3.59, 20.25], [-7.75, 4.74, 20.49], [-6.21, 6.18, 20.59], [-7.76, 1.55, 20.67], [-7.76, 7.6, 20.65], [-0.01, 8.77, 20.96], [-7.75, 3.51, 21.38], [-6.2, 1.11, 22.01], [-7.77, 5.2, 22.35], [-0.0, 6.36, 22.7], [-7.79, 7.71, 22.68], [-6.2, 3.04, 22.82], [-6.2, 9.11, 22.85], [-7.79, 0.99, 23.29], [-0.0, 5.13, 23.58], [-7.68, 2.83, 24.14], [-7.76, 4.69, 24.61], [-7.73, 1.66, 25.07], [-0.04, 1.66, 25.93], [-7.54, 6.64, 46.07], [-5.22, 8.95, 46.31], [-5.22, 8.95, 43.97], [-5.18, 2.0, 43.95], [-5.26, 6.63, 43.94], [-7.54, 8.99, 43.96], [-2.9, 8.91, 43.96], [-5.22, 8.95, 41.63], [-7.54, 2.0, 41.39], [-7.55, 6.64, 41.38], [-0.57, 8.96, 41.16], [-0.57, 8.96, 38.83], [-5.14, 6.63, 38.82], [-5.29, 2.01, 38.83], [-2.88, 9.03, 38.83], [-7.55, 8.87, 38.83], [-0.56, 8.96, 36.49], [-7.55, 6.64, 36.29], [-7.54, 2.0, 36.3], [-5.22, 8.96, 36.1], [-5.22, 8.96, 33.77], [-5.14, 2.0, 33.77], [-5.29, 6.64, 33.77], [-7.53, 9.03, 33.77], [-2.9, 8.87, 33.77], [-5.22, 8.99, 31.4], [-7.57, 1.98, 31.27], [-7.52, 6.65, 31.43], [-0.7, 8.93, 30.68], [-0.6, 8.81, 28.36], [-4.98, 6.64, 28.77], [-5.89, 2.09, 28.13], [-2.89, 0.14, 28.11], [-7.65, 8.37, 28.58], [-0.33, 8.49, 26.02], [-6.28, 8.9, 25.74], [-2.89, 2.0, 46.07], [-0.57, 4.31, 46.31], [-0.57, 4.32, 43.97], [-0.53, 6.64, 43.95], [-0.61, 2.0, 43.94], [-2.89, 4.36, 43.96], [-7.55, 4.27, 43.96], [-0.57, 4.32, 41.63], [-2.89, 6.64, 41.39], [-2.9, 2.0, 41.38], [-5.22, 4.32, 41.16], [-5.22, 4.32, 38.83], [-0.49, 2.0, 38.82], [-0.64, 6.64, 38.83], [-7.53, 4.39, 38.83], [-2.9, 4.23, 38.83], [-5.22, 4.32, 36.49], [-2.89, 2.0, 36.29], [-2.89, 6.64, 36.3], [-0.57, 4.32, 36.1], [-0.57, 4.32, 33.77], [-0.49, 6.63, 33.77], [-0.64, 2.01, 33.77], [-2.88, 4.39, 33.77], [-7.55, 4.23, 33.77], [-0.58, 4.31, 31.41], [-2.92, 6.59, 31.41], [-2.81, 1.93, 31.32], [-5.04, 4.04, 30.69], [-5.46, 4.37, 28.44], [-0.14, 1.83, 28.29], [-1.15, 6.53, 28.46], [-7.69, 4.64, 28.95], [-3.22, 3.98, 27.67], [-6.06, 4.97, 26.25], [-3.19, 7.02, 26.32]], "relaxed_positions_A": [[-3.16, 2.4, 7.66], [-4.65, 4.57, 7.45], [-3.1, 5.44, 7.67], [-4.7, 3.33, 8.32], [-3.09, 1.09, 9.0], [-4.65, 4.98, 9.37], [-6.2, 6.21, 9.54], [-4.66, 7.78, 9.74], [-3.09, 2.96, 9.86], [-3.11, 9.04, 9.71], [-4.64, 0.96, 9.96], [-6.2, 4.99, 10.48], [-4.65, 2.65, 11.11], [-3.1, 6.64, 11.49], [-4.65, 7.77, 11.77], [-3.1, 9.22, 11.81], [-4.66, 4.57, 11.91], [-4.65, 1.37, 11.94], [-6.2, 2.49, 12.27], [-4.65, 6.54, 12.67], [-3.1, 4.19, 13.23], [-4.65, 8.2, 13.68], [-6.2, 0.07, 13.96], [-4.65, 1.5, 14.04], [-3.1, 6.14, 14.04], [-3.1, 2.93, 14.13], [-4.65, 4.08, 14.41], [-6.2, 8.09, 14.85], [-4.65, 5.74, 15.42], [-3.1, 0.48, 15.87], [-4.65, 1.62, 16.15], [-3.1, 3.06, 16.23], [-4.65, 7.69, 16.23], [-4.65, 4.49, 16.31], [-6.2, 5.63, 16.6], [-4.65, 0.37, 17.04], [-3.1, 7.3, 17.61], [-4.65, 2.03, 18.06], [-6.2, 3.18, 18.34], [-4.65, 4.61, 18.42], [-3.1, 9.25, 18.42], [-3.1, 6.04, 18.5], [-4.65, 7.19, 18.79], [-6.2, 1.92, 19.23], [-4.65, 8.85, 19.8], [-3.09, 3.58, 20.26], [-4.65, 4.73, 20.53], [-3.08, 6.18, 20.57], [-4.63, 1.52, 20.67], [-4.65, 7.59, 20.67], [-6.2, 8.75, 20.97], [-4.64, 3.5, 21.43], [-3.09, 1.1, 22.04], [-4.62, 5.22, 22.37], [-6.2, 6.34, 22.74], [-4.62, 7.7, 22.68], [-3.08, 3.0, 22.88], [-3.09, 9.08, 22.85], [-4.58, 0.95, 23.31], [-6.2, 5.08, 23.53], [-4.68, 2.7, 24.17], [-4.6, 4.52, 24.55], [-4.67, 1.56, 25.15], [-6.19, 2.57, 25.49], [-0.06, 2.4, 7.66], [-1.55, 4.57, 7.45], [-9.3, 5.44, 7.67], [-1.6, 3.33, 8.32], [-9.29, 1.09, 9.0], [-1.55, 4.98, 9.37], [-3.1, 6.21, 9.54], [-1.56, 7.78, 9.74], [-9.3, 2.96, 9.86], [-0.0, 9.04, 9.71], [-1.54, 0.96, 9.96], [-3.1, 4.99, 10.48], [-1.54, 2.65, 11.11], [-0.0, 6.64, 11.49], [-1.55, 7.77, 11.77], [-0.0, 9.22, 11.81], [-1.55, 4.57, 11.91], [-1.55, 1.37, 11.94], [-3.1, 2.49, 12.27], [-1.55, 6.54, 12.67], [0.0, 4.19, 13.23], [-1.55, 8.2, 13.68], [-3.1, 0.07, 13.96], [-1.55, 1.5, 14.04], [0.0, 6.14, 14.04], [0.0, 2.93, 14.13], [-1.55, 4.08, 14.41], [-3.1, 8.09, 14.85], [-1.55, 5.74, 15.42], [0.0, 0.48, 15.87], [-1.55, 1.62, 16.15], [0.0, 3.06, 16.23], [-1.55, 7.69, 16.23], [-1.55, 4.49, 16.31], [-3.1, 5.63, 16.6], [-1.55, 0.37, 17.04], [0.0, 7.3, 17.61], [-1.55, 2.03, 18.06], [-3.1, 3.18, 18.34], [-1.55, 4.61, 18.42], [0.0, 9.25, 18.42], [0.0, 6.04, 18.5], [-1.55, 7.19, 18.79], [-3.1, 1.92, 19.23], [-1.55, 8.85, 19.8], [-0.01, 3.58, 20.26], [-1.55, 4.76, 20.52], [-0.01, 6.18, 20.59], [-1.55, 1.53, 20.72], [-1.55, 7.59, 20.66], [-3.09, 8.76, 20.96], [-1.55, 3.52, 21.43], [-9.3, 1.12, 22.03], [-1.55, 5.21, 22.4], [-3.1, 6.38, 22.8], [-1.54, 7.72, 22.72], [-9.31, 3.04, 22.88], [-0.02, 9.11, 22.86], [-1.58, 0.94, 23.46], [-3.08, 5.14, 23.66], [-1.56, 2.85, 24.1], [-1.52, 4.6, 24.63], [-1.67, 1.83, 25.15], [-3.18, 1.93, 26.2], [-6.26, 2.4, 7.66], [-7.75, 4.57, 7.45], [-6.2, 5.44, 7.67], [-7.8, 3.33, 8.32], [-6.19, 1.09, 9.0], [-7.75, 4.98, 9.37], [-9.3, 6.21, 9.54], [-7.76, 7.78, 9.74], [-6.19, 2.96, 9.86], [-6.21, 9.04, 9.71], [-7.74, 0.96, 9.96], [-0.0, 4.99, 10.48], [-7.75, 2.65, 11.11], [-6.2, 6.64, 11.49], [-7.75, 7.77, 11.77], [-6.2, 9.22, 11.81], [-7.76, 4.57, 11.91], [-7.75, 1.37, 11.94], [-9.3, 2.49, 12.27], [-7.75, 6.54, 12.67], [-6.2, 4.19, 13.23], [-7.75, 8.2, 13.68], [-9.3, 0.07, 13.96], [-7.75, 1.5, 14.04], [-6.2, 6.14, 14.04], [-6.2, 2.93, 14.13], [-7.75, 4.08, 14.41], [-9.3, 8.09, 14.85], [-7.75, 5.74, 15.42], [-6.2, 0.48, 15.87], [-7.75, 1.62, 16.15], [-6.2, 3.06, 16.23], [-7.75, 7.69, 16.23], [-7.75, 4.49, 16.31], [-9.3, 5.63, 16.6], [-7.75, 0.37, 17.04], [-6.2, 7.3, 17.61], [-7.75, 2.03, 18.06], [-9.3, 3.18, 18.34], [-7.75, 4.61, 18.42], [-6.2, 9.25, 18.42], [-6.2, 6.04, 18.5], [-7.75, 7.19, 18.79], [-9.3, 1.92, 19.23], [-7.75, 8.85, 19.8], [-6.2, 3.58, 20.25], [-7.75, 4.73, 20.52], [-6.21, 6.18, 20.58], [-7.77, 1.53, 20.66], [-7.75, 7.6, 20.67], [-0.01, 8.77, 20.97], [-7.75, 3.49, 21.41], [-6.2, 1.08, 22.06], [-7.78, 5.19, 22.37], [-0.0, 6.35, 22.75], [-7.8, 7.69, 22.7], [-6.19, 3.0, 22.8], [-6.2, 9.08, 22.9], [-7.8, 0.98, 23.28], [0.0, 5.11, 23.62], [-7.68, 2.77, 24.18], [-7.77, 4.64, 24.62], [-7.72, 1.59, 25.11], [-0.04, 1.66, 25.93], [-7.57, 6.63, 45.98], [-5.25, 8.94, 46.22], [-5.25, 8.95, 43.88], [-5.21, 1.99, 43.86], [-5.3, 6.63, 43.85], [-7.57, 8.99, 43.87], [-2.93, 8.9, 43.87], [-5.26, 8.95, 41.54], [-7.58, 1.99, 41.3], [-7.58, 6.63, 41.29], [-0.6, 8.95, 41.07], [-0.6, 8.95, 38.74], [-5.17, 6.62, 38.73], [-5.32, 2.0, 38.73], [-2.91, 9.02, 38.73], [-7.59, 8.86, 38.74], [-0.6, 8.95, 36.4], [-7.58, 6.63, 36.2], [-7.58, 1.99, 36.21], [-5.25, 8.95, 36.01], [-5.25, 8.95, 33.68], [-5.17, 1.99, 33.68], [-5.32, 6.63, 33.68], [-7.56, 9.02, 33.68], [-2.94, 8.86, 33.68], [-5.23, 8.98, 31.33], [-7.57, 2.0, 31.09], [-7.56, 6.66, 31.34], [-0.72, 8.92, 30.74], [-0.62, 8.8, 28.4], [-4.96, 6.65, 28.76], [-5.86, 2.11, 28.19], [-2.91, 0.11, 28.16], [-7.67, 8.33, 28.61], [-0.38, 8.51, 26.08], [-6.24, 8.9, 25.56], [-2.92, 1.99, 45.98], [-0.6, 4.3, 46.22], [-0.6, 4.31, 43.88], [-0.56, 6.63, 43.86], [-0.65, 1.99, 43.85], [-2.92, 4.35, 43.87], [-7.58, 4.26, 43.87], [-0.6, 4.31, 41.54], [-2.93, 6.63, 41.3], [-2.93, 1.99, 41.29], [-5.25, 4.31, 41.07], [-5.25, 4.31, 38.74], [-0.52, 1.99, 38.73], [-0.67, 6.63, 38.73], [-7.56, 4.39, 38.73], [-2.94, 4.22, 38.74], [-5.25, 4.31, 36.4], [-2.93, 1.99, 36.2], [-2.93, 6.63, 36.21], [-0.6, 4.31, 36.01], [-0.6, 4.31, 33.68], [-0.52, 6.62, 33.68], [-0.67, 2.0, 33.68], [-2.91, 4.39, 33.68], [-7.59, 4.22, 33.68], [-0.63, 4.3, 31.34], [-2.94, 6.59, 31.31], [-2.84, 1.91, 31.21], [-5.0, 4.06, 30.76], [-5.44, 4.38, 28.48], [-0.14, 1.81, 28.33], [-1.18, 6.54, 28.49], [-7.67, 4.65, 29.0], [-3.21, 3.98, 27.75], [-6.03, 4.92, 26.28], [-3.21, 7.06, 26.21]], "largest_force_eV_per_A": 0.054}, "notes_on_the_results": {"warnings": ["The slab of LiO carries a field, by which its levels are put 0.22 eV higher at the interface than in its middle. The values are less sure for that.", "LiO's bare levels, and so the dipole, are those of its partly filled plane, and may be far from a real surface's. So may the line-up, where the crystals hardly bond.", "The slab of Tl₂PtCl₆ carries a field, by which its levels are put 0.20 eV lower at the interface than in its middle. The values are less sure for that.", "Tl₂PtCl₆'s bare levels, and so the dipole, are those of its partly filled plane, and may be far from a real surface's. So may the line-up, where the crystals hardly bond.", "The joined cell has rearranged, moving an atom of Tl in Tl₂PtCl₆ by 2.8 Å, and another search could end elsewhere.", "The crystals have begun to react or mix, and the values include that. These atoms have lost at least half of their shortest bonds to their own crystal, and are bonded to the other: 2 Li of LiO (from O to Cl).", "Alone, the slab of LiO has rearranged, moving an atom of Li by 2.0 Å. Its bare levels are that slab's, and the work is measured against it."]}, "run_times": ["structure search with the learned potential PET-MAD and D3 (264 atoms): 699 s on 16 vCPUs (Intel Xeon).", "r²SCAN+rVV10 potentials and edges of a bulk crystal in our DFT code, 2 runs (8 to 9 atoms): 4 to 7 s each on 16 vCPUs (AMD EPYC).", "HSE06 band edges of a bulk crystal in our DFT code, 2 runs (8 to 9 atoms): 3 to 12 s each on 16 vCPUs (AMD EPYC).", "r²SCAN+rVV10 relaxation of a slab in our DFT code, 3 runs (72 to 264 atoms): 65 to 393 s each on 16 vCPUs (AMD EPYC, Intel Xeon).", "r²SCAN+rVV10 single point of a slab in our DFT code, 3 runs (72 to 264 atoms): 33 to 382 s each on 16 vCPUs (AMD EPYC, Intel Xeon)."]}